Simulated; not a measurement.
{"title": "Ordered monolayers of R–C≡CH (R = 1H,1H,2H,2H-perfluorodecyl) on bare TiN(100)", "method": "Plane-wave PAW DFT in VASP 6.6.1, at 0 K with no vibrations. rev-vdW-DF2 relaxed the structures, and r²SCAN+rVV10, optB88-vdW and BEEF-vdW are single points on those. The three vdW-DFs use VASP's recommended PAW datasets at 500 eV, and r²SCAN+rVV10 harder ones at 600 eV. The single points have real-space projectors, a dipole correction and on a metal a finer mesh of k-points than the relaxations. Smearing is Gaussian, of 0.15 eV on a metal and otherwise 0.03, and energies are extrapolated to none. At each density, rigid molecules with extended chains were packed from random starts, the learned potential PET-MAD-S with D3 relaxed and varied the best of those, and DFT relaxed the lowest few. The free molecule is the lowest of up to four conformers, with its chain extended.", "known_errors": "This kind of calculation missed our marks against measured monolayers, each of which was compared at its measured density, or else at the one with the lowest energy per molecule. For 33 layers the change of work function was off by 0.5 to 0.6 eV (69 to 87%, by the functional), mostly too negative, which is about as poor as guessing one value. Only 8 of those were measured from a clean face, and there rev-vdW-DF2 was off by 0.4 eV (56%). The tilts of 22 were off by 23° (109%), mostly too large. The thicknesses of 13 were off by 18%, and the densities of 18 by 19%, both mostly too small. The energies are unchecked. A second, harder search of 55 random layers found a packing over 0.1 eV lower for 3 of them, by up to 0.3 eV (16%). It moved their changes of work function, which depend strongly on the packing, by about 0.14 eV (12%) on average, and by up to 1.6 eV. Finer k-points moved 16 layers' energies by at most 0.02 eV (0.3% on average). The layer is a perfect crystal with at most three molecules in its cell, on a flat face. So small a cell can space the heads unevenly, which overstates a layer's crowding. A real layer has disordered chains, domains and pinholes, and may rebuild the face, as thiolates do on Cu, Ag and Au by binding adatoms. The search started from the stated form of the head, with acidic protons free to move, so another form may be lower. No barrier to forming the layer, or to its falling apart, was calculated. The energies leave out the entropy that a gas loses on binding, and any solvent, so they don't by themselves say which density forms. ", "face": {"name": "bare TiN(100)", "made": "The slab was cut from the bulk crystal, with 4 atomic layers. The lowest 2 are held at the bulk's places. It keeps the lattice constants of r²SCAN+rVV10, and was relaxed again in each layer's own cell."}, "molecule": {"formula": "C₁₂H₅F₁₇", "smiles": "C#CCCC(F)(F)C(F)(F)C(F)(F)C(F)(F)C(F)(F)C(F)(F)C(F)(F)C(F)(F)F", "R": "1H,1H,2H,2H-perfluorodecyl"}, "equation": "R–C≡CH → RCC* + ½ H₂", "notation": "* marks what is on the face, and a negative energy is downhill from the clean face and the gas. A tilt is from the face's normal, and the thickness runs from the clean face's highest atom to each molecule's highest, both other than H, and is averaged over the cell's molecules. The change of work function is that of the vacuum level over the face, against that under the slab.", "layers": [{"molecules_per_nm²": 3.74, "area_per_molecule_Å²": 26.8, "molecules_in_the_cell": 2, "k_points": "7×5", "energy_of_the_equation_per_molecule_eV": {"rev-vdW-DF2": -0.94, "r²SCAN+rVV10": -1.27, "optB88-vdW": -1.53, "BEEF-vdW": -1.08}, "energy_per_area_in_rev-vdW-DF2_eV_per_nm²": -3.5, "change_of_work_function_eV": {"rev-vdW-DF2": 2.47, "r²SCAN+rVV10": 2.64, "optB88-vdW": 2.52, "BEEF-vdW": 2.63}, "work_function_of_the_clean_slab_eV": {"rev-vdW-DF2": 3.18, "r²SCAN+rVV10": 2.78, "optB88-vdW": 3.19, "BEEF-vdW": 3.14}, "tilt_of_each_tail_degrees": [20, 22], "thickness_Å": 15.6, "gauche_bonds_within_the_cell's_tails": 0, "each_molecule's_bonds_to_the_face_Å": ["C–Ti 2.21, C–Ti 2.50, C–Ti 2.53", "C–Ti 2.10"], "packings_relaxed_with_the_potential": 78, "DFT's_other_packings_above_it_eV_per_molecule": [0.03, 0.06]}, {"molecules_per_nm²": 3.2, "area_per_molecule_Å²": 31.2, "molecules_in_the_cell": 2, "k_points": "5×6", "energy_of_the_equation_per_molecule_eV": {"rev-vdW-DF2": -0.94, "r²SCAN+rVV10": -1.29, "optB88-vdW": -1.52, "BEEF-vdW": -1.12}, "energy_per_area_in_rev-vdW-DF2_eV_per_nm²": -3.0, "change_of_work_function_eV": {"rev-vdW-DF2": 2.24, "r²SCAN+rVV10": 2.41, "optB88-vdW": 2.3, "BEEF-vdW": 2.4}, "work_function_of_the_clean_slab_eV": {"rev-vdW-DF2": 3.18, "r²SCAN+rVV10": 2.79, "optB88-vdW": 3.19, "BEEF-vdW": 3.14}, "tilt_of_each_tail_degrees": [36, 38], "thickness_Å": 14.7, "gauche_bonds_within_the_cell's_tails": 0, "each_molecule's_bonds_to_the_face_Å": ["C–Ti 2.10", "C–Ti 2.08"], "packings_relaxed_with_the_potential": 80, "DFT's_other_packings_above_it_eV_per_molecule": [0.04, 0.05]}, {"molecules_per_nm²": 2.8, "area_per_molecule_Å²": 35.7, "molecules_in_the_cell": 1, "k_points": "7×8", "energy_of_the_equation_per_molecule_eV": {"rev-vdW-DF2": -0.98, "r²SCAN+rVV10": -1.28, "optB88-vdW": -1.54, "BEEF-vdW": -0.98}, "energy_per_area_in_rev-vdW-DF2_eV_per_nm²": -2.7, "change_of_work_function_eV": {"rev-vdW-DF2": 1.5, "r²SCAN+rVV10": 1.65, "optB88-vdW": 1.55, "BEEF-vdW": 1.61}, "work_function_of_the_clean_slab_eV": {"rev-vdW-DF2": 3.2, "r²SCAN+rVV10": 2.79, "optB88-vdW": 3.19, "BEEF-vdW": 3.15}, "tilt_of_each_tail_degrees": [46], "thickness_Å": 12.4, "gauche_bonds_within_the_cell's_tails": 0, "each_molecule's_bonds_to_the_face_Å": ["C–Ti 2.22, C–Ti 2.51, C–Ti 2.55"], "packings_relaxed_with_the_potential": 66, "DFT's_other_packings_above_it_eV_per_molecule": [0.05, 0.12]}], "between_the_densities": {"molecules_per_nm²_with_the_lowest_energy_per_molecule": {"rev-vdW-DF2": 2.8, "r²SCAN+rVV10": 3.2, "optB88-vdW": 2.8, "BEEF-vdW": 3.2}, "one_density_is_within_0.05_eV_of_the_lowest_in_every_method": true, "energy_of_each_added_molecule_eV": {"from 2.80 to 3.20 per nm²": {"rev-vdW-DF2": -0.7, "r²SCAN+rVV10": -1.3, "optB88-vdW": -1.3, "BEEF-vdW": -2.1}, "from 3.20 to 3.74 per nm²": {"rev-vdW-DF2": -0.9, "r²SCAN+rVV10": -1.2, "optB88-vdW": -1.6, "BEEF-vdW": -0.8}}, "note": "An added molecule's energy is a small difference between two layers, which magnifies their errors several times."}, "structure_of_one_layer": {"molecules_per_nm²": 3.2, "cell_Å": [[-5.799, 7.456, 0.0], [-5.799, -3.314, 0.0], [0.0, 0.0, 42.0]], "atoms_Å": ["Ti -6.21 -1.24 1.00 held", "N -4.14 -0.83 1.00 held", "Ti -4.14 -0.83 3.11 held", "N -2.07 -0.41 3.11 held", "Ti -2.11 -0.43 5.22", "N -0.01 -0.00 5.25", "Ti 0.01 0.00 7.25", "N -2.90 3.70 7.31", "Ti -4.56 1.24 1.00 held", "N -2.49 1.66 1.00 held", "Ti -2.49 1.66 3.11 held", "N -6.21 -1.24 3.11 held", "Ti -6.18 -1.24 5.23", "N -4.14 -0.83 5.25", "Ti -4.16 -0.80 7.49", "N -7.03 2.91 7.36", "Ti -9.53 4.56 1.00 held", "N -7.46 4.97 1.00 held", "Ti -7.46 4.97 3.11 held", "N -5.38 5.38 3.11 held", "Ti -5.35 5.40 5.23", "N -9.11 2.49 5.25", "Ti -9.11 2.48 7.49", "N -6.23 -1.24 7.37", "Ti -2.07 -0.41 1.00 held", "N 0.00 0.00 1.00 held", "Ti 0.00 0.00 3.11 held", "N -9.53 4.56 3.11 held", "Ti -9.53 4.56 5.23", "N -7.45 4.97 5.25", "Ti -7.47 4.97 7.26", "N -4.56 1.26 7.37", "Ti -7.04 2.90 1.00 held", "N -4.97 3.31 1.00 held", "Ti -4.97 3.31 3.11 held", "N -2.90 3.73 3.11 held", "Ti -2.90 3.75 5.22", "N -6.63 0.83 5.25", "Ti -6.64 0.83 7.26", "N -9.53 4.54 7.33", "Ti -5.38 5.38 1.00 held", "N -9.11 2.49 1.00 held", "Ti -9.11 2.49 3.11 held", "N -7.04 2.90 3.11 held", "Ti -7.08 2.90 5.23", "N -4.98 3.31 5.25", "Ti -4.96 3.33 7.25", "N -2.06 -0.41 7.34", "Ti -2.90 3.73 1.00 held", "N -6.63 0.83 1.00 held", "Ti -6.63 0.83 3.11 held", "N -4.56 1.24 3.11 held", "Ti -4.56 1.22 5.23", "N -2.48 1.66 5.25", "Ti -2.49 1.65 7.24", "N -5.40 5.39 7.37", "C -9.01 2.11 9.56", "C -8.84 1.49 10.61", "C -8.59 0.71 11.82", "C -7.20 1.04 12.42", "C -6.86 0.13 13.59", "F -7.95 -0.07 14.40", "F -6.46 -1.13 13.14", "C -5.72 0.72 14.48", "F -6.23 1.85 15.06", "F -4.69 1.10 13.65", "C -5.12 -0.22 15.58", "F -6.14 -0.89 16.19", "F -4.30 -1.12 14.96", "C -4.31 0.54 16.69", "F -3.33 1.28 16.08", "F -5.16 1.37 17.35", "C -3.63 -0.37 17.78", "F -2.88 -1.33 17.17", "F -4.62 -0.98 18.50", "C -2.69 0.43 18.76", "F -1.50 0.62 18.13", "F -3.23 1.65 19.05", "C -2.43 -0.30 20.12", "F -3.59 -0.33 20.85", "F -2.04 -1.59 19.87", "C -1.35 0.36 21.04", "F -0.14 0.42 20.43", "F -1.72 1.61 21.39", "F -1.23 -0.39 22.16", "H -8.64 -0.37 11.58", "H -9.37 0.90 12.57", "H -6.41 0.92 11.67", "H -7.19 2.08 12.77", "C -3.99 -0.96 9.55", "C -3.62 -1.41 10.64", "C -3.12 -2.04 11.84", "C -1.97 -1.24 12.50", "C -1.20 -2.13 13.45", "F -2.06 -2.92 14.19", "F -0.39 -3.00 12.73", "C -0.29 -1.36 14.47", "F -1.06 -0.39 15.06", "F 0.72 -0.76 13.77", "C 0.34 -2.23 15.60", "F -0.66 -2.67 16.43", "F 0.95 -3.31 15.02", "C 1.41 -1.50 16.48", "F 2.60 -1.51 15.80", "F 1.04 -0.21 16.69", "C 1.62 -2.18 17.88", "F 1.52 -3.54 17.74", "F 0.63 -1.76 18.72", "C 3.01 -1.86 18.51", "F 3.93 -2.67 17.91", "F 3.32 -0.56 18.27", "C 3.09 -2.10 20.06", "F 2.48 -1.06 20.70", "F 2.45 -3.26 20.38", "C 4.56 -2.19 20.60", "F 5.15 -3.33 20.21", "F 5.29 -1.14 20.18", "F 4.52 -2.18 21.96", "H -2.77 -3.05 11.57", "H -3.93 -2.17 12.58", "H -1.25 -0.88 11.74", "H -2.36 -0.36 13.03"]}, "run_times": ["rev-vdW-DF2 relaxation of a molecule in VASP, with the learned potential PET-MAD-S choosing the steps (34 atoms): 715 s on 32 vCPUs (AMD EPYC).", "single points of a molecule in VASP, in rev-vdW-DF2, optB88-vdW, BEEF-vdW (34 atoms): 3,075 s on 32 vCPUs (AMD EPYC).", "single points of a molecule in VASP, in r²SCAN+rVV10 (34 atoms): 609 s on 32 vCPUs (AMD EPYC).", "single points of a molecule in VASP, in rev-vdW-DF2, optB88-vdW (34 atoms): 1,267 s on 32 vCPUs (AMD EPYC).", "rev-vdW-DF2 relaxation of a molecule in VASP, with the learned potential PET-MAD-S choosing the steps (2 atoms): 160 s on 8 vCPUs (AMD EPYC).", "single points of a molecule in VASP, in rev-vdW-DF2, optB88-vdW, BEEF-vdW (2 atoms): 206 s on 8 vCPUs (AMD EPYC).", "single points of a molecule in VASP, in r²SCAN+rVV10 (2 atoms): 183 s on 8 vCPUs (AMD EPYC).", "search over packings with the learned potential PET-MAD-S and D3, 2 runs (114 to 122 atoms): 489 to 766 s each on 32 vCPUs (AMD EPYC, Intel Xeon).", "rev-vdW-DF2 relaxation in VASP, with the learned potential PET-MAD-S choosing the steps, 11 runs (56 to 122 atoms): 1,456 to 10,204 s each on 32 vCPUs (AMD EPYC).", "rev-vdW-DF2 relaxation in VASP, with the learned potential PET-MAD-S choosing the steps, 5 runs (32 to 48 atoms): 1,388 to 4,793 s each on 16 vCPUs (AMD EPYC, Intel Xeon).", "single points in VASP, in rev-vdW-DF2, optB88-vdW, BEEF-vdW, 5 runs (56 to 122 atoms): 3,000 to 8,350 s each on 32 vCPUs (AMD EPYC, Intel Xeon).", "single points in VASP, in r²SCAN+rVV10, 6 runs (32 to 122 atoms): 4,463 to 23,035 s each on 32 vCPUs (AMD EPYC, Intel Xeon).", "single points in VASP, in rev-vdW-DF2, with spin, 3 runs (65 to 122 atoms): 1,598 to 10,605 s each on 32 vCPUs (AMD EPYC).", "single points in VASP, in rev-vdW-DF2, optB88-vdW, BEEF-vdW, 3 runs (32 to 48 atoms): 2,397 to 4,988 s each on 16 vCPUs (AMD EPYC, Intel Xeon).", "search over packings with the learned potential PET-MAD-S and D3 (65 atoms): 249 s on 16 vCPUs (Intel Xeon)."]}